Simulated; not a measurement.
{"film": "amorphous In–Ge oxide (In:Ge = 5:1)", "defect": "one H in an oxygen vacancy", "series": "Single H atoms in oxygen vacancies in amorphous In–Ge oxide (In:Ge = 5:1), from site to site", "method": "Plane-wave PAW DFT in our DFT code, at the one k-point (¼, ¼, ¼) and at the film's own fixed lattice. r²SCAN found the structures, with the middle of a smooth cutoff at 330 eV in the searches and then at 540 eV. HSE06, DD-PBE0 and HISS are single points at those structures, at 510 eV. DD-PBE0 has 1/ε∞ = 0.26 of exact exchange, by the film's calculated ε∞, and HISS is a double range-separated hybrid. An even number of electrons was relaxed without spin, and then tested for a lower magnetic state in r²SCAN, but in the hybrids only at saddles with a narrow gap. \"HSE06, relaxed\" is no single point, but has each structure converged again in HSE06. At each charge DFT relaxed starting structures about the site, and for a full shell that stayed there a learned potential proposed more. The lowest form at the site was taken, which needn't be the lowest in the cell. Where hops were searched, it then settled, step by step, into any lower minimum that it reaches with its electrons kept, either over less than 0.2 eV or, if that minimum is no hop away, by a way no higher than its lowest hop. Values are for the settled form unless they say otherwise. Only forms with the H on metal were searched, and a hydroxyl beside trapped electrons may lie lower, as one did by 1.1 eV in r²SCAN in a cell of amorphous SnO₂. Further electrons count as the defect's if a metal within 4.2 Å of the H has a good share of them, so their trap may be a new bond beside it. Some starts at −1 moved metals, an O or the H by 1 to 3 Å to make room for one, and how fast such a form arises is unknown. The learned potential followed up only the first round of those starts, and only where that gave a new or lower form. A hop moves an O or H by over 1.5 Å to another site, or changes what an H is bonded to. It keeps any trapped electrons at every minimum and saddle on its way, and in r²SCAN has a barrier back of at least 0.15 eV. Its barrier is r²SCAN's highest saddle over the start, with no zero-point energy or correction for images. Where it has several, those within 0.1 eV of that one were tested too, and some lower ones, as where its prefactor is large. Its rate adds the waiting time over any of them that lengthens the wait by a quarter or more in some method. An untested one may still be the slowest. A rate is along that one way, and counts no time in any minimum but the start. A hop's end may fall further. A single hop may be undone, so these aren't the activation energies of diffusion. Climbing-image nudged elastic bands (NEBs) ran towards the likeliest neighbouring minima. A saddle was sought at each hump, and any that converged was relaxed down both sides, until saddles, or NEBs with no hump, joined the two ends, or a few rounds had run. The lowest hops found are given, with each sort of end in turn. Rates are from harmonic transition-state theory with quantum modes and no thermal expansion, times Skodje and Truhlar's tunnelling factor for a parabolic barrier. A prefactor is one saddle's rate divided by exp(−barrier/kT), so it includes the zero-point energy, which the barrier leaves out. Every method's rate has r²SCAN's prefactor, in which any other mode within 15 cm⁻¹ of zero counts as 15. The modes are the whole cell's, at the lower cutoff. Structures and charges are r²SCAN's. A metal counts as bonded to O and to H within 2.65 and 2.45 Å for In and 2.35 and 2.1 Å for Ge. A bond to O is broken or made if it passes that by 0.15 Å on both sides. Coordinates are in Å from the O, the vacant site, the H or the middle of two H.", "film's_making": "The film is modelled by 6 cubic and periodic cells of 155 atoms, with no surface and no hydrogen of their own. They're fully oxidised (In at +3, Ge at +4), so no cation dopes them, and they have no carriers. A learned potential cooled each from a melt, at 30 K/ps from 1,900 to 700 K, at no pressure. Its cations began mixed at random, and cells so small can't show whether they would separate. 1 more of this film's cells was dropped for beginning to crystallise. r²SCAN relaxed the cells to zero pressure, though a cube keeps a shear stress, mostly of 1 to 2 GPa, and aged them: it put a vacancy (neutral, and +2) or a proton at each O, or a hydride beside each metal atom, relaxed, undid that and relaxed again, and kept forms that were over 0.04 eV lower with no O–O or metal–metal bond. A wider search can still find lower ones. A sputtered or ALD film isn't made so, and its structure may differ.", "known_errors": "A random sample of defects was repeated, across some tens of amorphous oxides of In or Sn with various other cations. At the same structures, 55 r²SCAN barriers differed in VASP by 0.04 eV (root mean square; 5% of their mean). Against the RPA at the same structures, 227 barriers differed by 14% of their mean in r²SCAN, 8% in HSE06, 7% in DD-PBE0 and 18% in HISS (root mean squares). On average r²SCAN's were 7% lower, and HISS's 7% higher. The following tests are of the same methods in amorphous In–Ga–Zn oxides, and not in this film. At 34 sites r²SCAN's search was repeated with twice the effort and another seed. Of their 50 lowest barriers, 37 stayed within 0.05 eV. The rest moved by a median of 24%, and three several-fold, mostly as the defect began in another form. At the full cutoff and with opposite finite differences, 12 hops' r²SCAN prefactors moved by 0.08 of a decade (root mean square; 20%), but the harmonic approximation itself wasn't tested. Converged again in cells eight times as large, in r²SCAN at the lower cutoff, 61 barriers moved by 0.10 eV (root mean square; 12% of their mean), and most where the defect rearranges the film widely. Nine more had saddles whose filled level lay over r²SCAN's conduction edge or within 0.3 eV of it, and at least four of those ionised. Even with their electrons kept at the defect, the nine fell by 25% on average (17% in HSE06 at those structures), and two by over 75%.", "lab_check": "Nothing that this method gives for defects in this film has been checked against measurements. Against six measured amorphous oxides with Sn or Mg, HSE06's gaps were on average 31% too narrow, and HISS's and DD-PBE0's 12 and 15% off (root mean squares). What follows is of the same method in oxides of In, Ga and Zn alone. We found no measured barrier or rate that is known to be this defect's, so these values are unchecked. Models of films' anneals and transistors' drift that were built on like calculations have missed their tests against measurements.", "cell": {"atoms": "In50 Ge10 O95", "side_Å": 12.77, "film's_density_g/cm³": 6.45}, "site": "cell 5, site 136 (In2Ge), an O that was chosen at random, apart from its cell's others", "charges": [{"charge": "+1", "start": {"vacant_O_site_in_the_perfect_film": {"its_metals_(and_how_many_O_each_has)": "Ge at 1.73 Å (4 O), In at 2.04 Å (5 O), In at 2.24 Å (5 O)", "Bader_charge_e": -1.31, "electron's_potential_energy_over_the_mean_at_O_eV": -0.31}, "hydrogen_is": "H on metal", "hydrogen": [{"nearest_O_Å": 2.6, "its_metals": "Ge at 1.55 Å (3 O), In at 2.08 Å (5 O)", "Bader_charge_e": -0.38}]}, "search": "36 relaxations at neighbouring places, 27 NEBs and 34 saddles", "hops": [{"hop": "H moves among the metals", "saddles_on_the_way": 1, "H_moves_Å": [1.67], "film's_change": {"furthest_move": "O by 1.89 Å", "move_over_0.5_Å": "1 O and 1 Ge", "bonds_broken": "1 In–O", "bonds_made": "1 In–O"}, "saddle": {"its_unstable_mode_moves_most": "O", "hydrogen": [{"nearest_O_Å": 2.505, "its_metals": "Ge at 1.53 Å (3 O), In at 2.44 Å (5 O)", "Bader_charge_e": -0.33}], "moving_O's_metals": "Ge at 1.72 Å (3 O), In at 2.13 Å (5 O)", "atoms_within_3.5_Å_of_the_moving_O_xyz": "O 0.00 0.00 0.00; Ge 0.54 0.94 1.34; In -1.45 -0.84 -1.31; H -0.35 2.15 1.65; O 0.31 -0.13 2.84; O 2.24 1.22 1.46; O -2.54 -1.68 0.11; In -2.43 1.96 0.38; O -2.65 0.86 -1.57; O -0.49 -0.85 -3.06; O 1.14 3.03 -0.48; Ge -1.31 -0.84 2.91; O -2.45 0.34 2.27; In 2.26 -2.62 -0.14", "imaginary_wavenumber_cm⁻¹": 120}, "end": {"hydrogen_is": "H on metal", "hydrogen": [{"nearest_O_Å": 2.376, "its_metals": "Ge at 1.51 Å (3 O)", "Bader_charge_e": -0.29}]}, "end_over_the_start_eV": {"r²SCAN": -0.12, "HSE06": -0.15, "DD-PBE0": -0.16, "HISS": -0.2, "HSE06, relaxed": -0.12}, "barrier_eV": {"r²SCAN": 0.45, "HSE06": 0.41, "DD-PBE0": 0.41, "HISS": 0.39, "HSE06, relaxed": 0.42}, "barrier's_range_across_methods": {"eV": 0.05, "percent_of_their_mean": 13}, "repeats": [{"method": "Exact exchange with RPA correlation in our DFT code, on r²SCAN's orbitals, with a screening cutoff of 200 eV and at the same k-point and structures. The program warns of so coarse a mesh, but in one InGaZnO₄ cell a 2×2×2 one moved a level and two barriers by under 0.01 eV (about 1% of a barrier).", "barrier_eV": 0.4}], "zero-point_change_eV": 0.01, "rates": {"100 °C": {"prefactor_THz": 1.2, "log10_of_the_rate_per_second": {"r²SCAN": 6.0, "HSE06": 6.5, "DD-PBE0": 6.5, "HISS": 6.8, "HSE06, relaxed": 6.4}, "range_in_decades": 0.7, "H's_rate_over_D's": 0.9}, "250 °C": {"prefactor_THz": 1.4, "log10_of_the_rate_per_second": {"r²SCAN": 7.8, "HSE06": 8.1, "DD-PBE0": 8.2, "HISS": 8.3, "HSE06, relaxed": 8.1}, "range_in_decades": 0.5, "H's_rate_over_D's": 1.0}, "400 °C": {"prefactor_THz": 1.5, "log10_of_the_rate_per_second": {"r²SCAN": 8.8, "HSE06": 9.1, "DD-PBE0": 9.1, "HISS": 9.2, "HSE06, relaxed": 9.0}, "range_in_decades": 0.4, "H's_rate_over_D's": 1.0}}}, {"hop": "from H on metal to a hydroxyl", "saddles_on_the_way": 1, "H_moves_Å": [1.74], "film's_change": {"furthest_move": "Ge by 0.33 Å"}, "saddle": {"its_unstable_mode_moves_most": "H", "hydrogen": [{"nearest_O_Å": 1.521, "its_metals": "Ge at 1.68 Å (3 O)", "Bader_charge_e": 0.0}], "atoms_within_3.5_Å_of_the_moving_H_xyz": "H 0.00 0.00 0.00; O 0.89 1.02 -0.70; Ge 0.46 -1.43 0.75; O 2.09 -0.89 1.13; In -2.54 -0.05 0.20; O -2.06 1.49 -1.12; O 0.37 -2.77 -0.43; In 2.95 0.30 -0.40; In 0.90 2.83 0.42; In 0.34 1.83 -2.60; O 0.11 -2.11 2.44; O -2.72 -1.17 -1.75", "imaginary_wavenumber_cm⁻¹": 1071}, "end": {"hydrogen_is": "a hydroxyl", "hydrogen": [{"nearest_O_Å": 0.973, "next_O_Å": 2.46, "between_those_O_Å": 2.95, "nearest_O's_metals": "In at 2.16 Å (5 O), In at 2.20 Å (5 O), In at 2.29 Å (5 O)", "Bader_charge_e": 0.56}], "trapped_electrons": {"of_the_highest_filled_level": "Ge with 3 O has 15% (and gains 0.97 e)"}}, "end_over_the_start_eV": {"r²SCAN": -0.57, "HSE06": -0.63, "DD-PBE0": -0.63, "HISS": -0.54, "HSE06, relaxed": -0.63}, "barrier_eV": {"r²SCAN": 0.55, "HSE06": 0.61, "DD-PBE0": 0.63, "HISS": 0.79, "HSE06, relaxed": 0.62}, "barrier's_range_across_methods": {"eV": 0.24, "percent_of_their_mean": 37}, "zero-point_change_eV": -0.08, "rates": {"100 °C": {"prefactor_THz": 190.0, "log10_of_the_rate_per_second": {"r²SCAN": 6.8, "HSE06": 6.0, "DD-PBE0": 5.8, "HISS": 3.6, "HSE06, relaxed": 6.0}, "range_in_decades": 3.2, "H's_rate_over_D's": 3.0}, "250 °C": {"prefactor_THz": 78.0, "log10_of_the_rate_per_second": {"r²SCAN": 8.5, "HSE06": 8.0, "DD-PBE0": 7.8, "HISS": 6.3, "HSE06, relaxed": 8.0}, "range_in_decades": 2.3, "H's_rate_over_D's": 2.1}, "400 °C": {"prefactor_THz": 53.0, "log10_of_the_rate_per_second": {"r²SCAN": 9.6, "HSE06": 9.2, "DD-PBE0": 9.0, "HISS": 7.8, "HSE06, relaxed": 9.1}, "range_in_decades": 1.8, "H's_rate_over_D's": 1.8}}}, {"hop": "from H on metal to a hydroxyl", "saddles_on_the_way": 2, "H_moves_Å": [2.3], "film's_change": {"furthest_move": "O by 0.83 Å", "move_over_0.5_Å": "3 O", "bonds_broken": "1 In–O", "bonds_made": "3 In–O"}, "saddle": {"its_unstable_mode_moves_most": "H", "hydrogen": [{"nearest_O_Å": 1.613, "its_metals": "Ge at 1.75 Å (3 O)", "Bader_charge_e": 0.06}], "atoms_within_3.5_Å_of_the_moving_H_xyz": "H 0.00 0.00 0.00; O 0.17 1.50 0.56; Ge 0.67 -1.58 -0.36; In -2.25 -0.47 -1.23; O 1.35 0.60 -2.18; O -2.49 0.81 0.37; O 2.38 -1.23 -0.16; O 0.39 -2.62 1.18; In 1.39 2.34 -1.00; O 1.67 -0.27 2.55; In 0.40 1.42 2.76; O -1.75 1.12 -2.53; O -2.34 -2.17 0.70; O 0.58 -2.85 -1.64; In -1.44 3.01 0.42; O -1.18 0.07 3.23", "imaginary_wavenumber_cm⁻¹": 1062}, "end": {"hydrogen_is": "a hydroxyl", "hydrogen": [{"nearest_O_Å": 0.968, "next_O_Å": 2.48, "between_those_O_Å": 2.86, "nearest_O's_metals": "In at 2.25 Å (5 O), In at 2.26 Å (6 O), In at 2.26 Å (6 O)", "Bader_charge_e": 0.58}], "trapped_electrons": {"of_the_highest_filled_level": "Ge with 3 O has 19% (and gains 0.93 e), In with 4 O has 9% (and gains 0.28 e)", "closest_of_those_metals": "Ge–In at 2.83 Å, against 3.70 in the perfect film"}}, "end_over_the_start_eV": {"r²SCAN": -1.09, "HSE06": -1.06, "DD-PBE0": -1.05, "HISS": -0.84, "HSE06, relaxed": -1.06}, "barrier_eV": {"r²SCAN": 0.87, "HSE06": 1.06, "DD-PBE0": 1.09, "HISS": 1.44}, "barrier's_range_across_methods": {"eV": 0.57, "percent_of_their_mean": 51}, "zero-point_change_eV": -0.14, "rates": {"100 °C": {"prefactor_THz": 1200.0, "log10_of_the_rate_per_second": {"r²SCAN": 3.3, "HSE06": 0.7, "DD-PBE0": 0.3, "HISS": -4.4}, "range_in_decades": 7.7, "H's_rate_over_D's": 3.2}, "250 °C": {"prefactor_THz": 340.0, "log10_of_the_rate_per_second": {"r²SCAN": 6.1, "HSE06": 4.3, "DD-PBE0": 4.0, "HISS": 0.6}, "range_in_decades": 5.5, "H's_rate_over_D's": 2.2}, "400 °C": {"prefactor_THz": 200.0, "log10_of_the_rate_per_second": {"r²SCAN": 7.8, "HSE06": 6.3, "DD-PBE0": 6.1, "HISS": 3.5}, "range_in_decades": 4.3, "H's_rate_over_D's": 1.8}}, "notes": ["At the saddle, relaxing in HSE06 led to another structure, with a move of 1.6 Å, so that has no value."]}]}], "note_on_the_runs": "A run of rough relaxations has up to four, with the time of all and the steps of the longest.", "run_times": ["rough r²SCAN relaxations of a search, in our DFT code, 9 runs (155 atoms): 524 to 1,950 s each on 4 vCPUs (AMD EPYC, AMD EPYC 9755, Intel Xeon).", "rough r²SCAN bands, with their saddles and descents, in our DFT code, 27 runs (155 atoms): 423 to 3,038 s each on 4 vCPUs (AMD EPYC, AMD EPYC 9755, Intel Xeon).", "r²SCAN saddle search and single point, in our DFT code, 3 runs (155 atoms): 233 to 265 s each on 8 vCPUs (AMD EPYC).", "single points in HSE06, DD-PBE0, HISS, with the search for lower states, in our DFT code, 6 runs (155 atoms): 36 to 44 s each on one H100.", "HSE06 saddle search and single point, in our DFT code, 3 runs (155 atoms): 32 to 73 s each on one H100.", "r²SCAN relaxation and single point, in our DFT code, 3 runs (155 atoms): 182 to 611 s each on 8 vCPUs (AMD EPYC, Intel Xeon).", "HSE06 relaxation and single point, in our DFT code, 3 runs (155 atoms): 23 to 25 s each on one H100.", "the whole cell's rough r²SCAN force constants, by finite differences, in our DFT code, 4 runs (155 atoms): 146 to 196 s each on one H100.", "single point with r²SCAN, then the RPA, in our DFT code, 2 runs (155 atoms): 89 s each on one H100."]}